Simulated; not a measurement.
{"formula": "Rb2ZnSi2O6", "space_group": "C222_1", "property": "effective masses", "method": {"name": "r²SCAN without spin–orbit coupling or phonons, as the bare bands' conductivity masses, averaged over each edge's carriers at 300 K", "program": "The DFT code and BoltzTraP2 26.3.1", "known_error": "We have no test on bands as narrow as its holes', whose masses depend strongly on the functional, and whose real carriers often hop as small polarons, while in our tests the electrons' masses of 12 semiconductors were 8% off HSE06's."}, "notes": ["A carrier's mass is the harmonic mean over directions.", "The distance to the next band is the least at one k-point, among the states within 0.1 eV of the edge.", "A density-of-states mass gives the effective density of states at 300 K, and can lie under the conductivity mass where a band isn't parabolic.", "Coordinates of k are in the reciprocal axes of the conventional cell.", "The remaining notes are on the crystal's structure and ground state.", "The gap in r²SCAN is typically 20 to 30% too narrow, by our tests."], "values": {"electron_mass_mₑ": 0.44, "electron_density_of_states_mass_mₑ": 0.44, "effective_density_of_conduction_states_at_300_K_per_cm3": 7.2e+18, "conduction_bottom_at": "Γ", "distance_to_the_next_conduction_band_eV": 1.38, "hole_mass_mₑ": 5.8, "hole_masses_by_direction_mₑ": {"along b": 4.3, "along c": 6.2, "along a": 8.1}, "hole_density_of_states_mass_mₑ": 4.9, "effective_density_of_valence_states_at_300_K_per_cm3": 2.7e+20, "valence_top_at": "zone-boundary point k = (0, 1, 0)", "distance_to_the_next_valence_band_eV": 0.0}, "structure": {"cell": {"a": 6.571, "b": 9.616, "c": 10.51}, "sites": [["Rb", "8c", 0.1107, 0.172, 0.4211], ["Zn", "4b", 0, 0.8121, 0.25], ["Si", "8c", 0.1493, 0.4787, 0.6381], ["O", "4a", 0.4746, 0, 0], ["O", "4b", 0, 0.4574, 0.25], ["O", "8c", 0.1467, 0.0707, 0.8679], ["O", "8c", 0.1868, 0.3154, 0.6619]], "relaxed_in": "r²SCAN", "starting_structure": "a guess, made by putting other elements into another crystal's structure, and relaxing or resizing it with learned potentials"}, "ground_state": {"method": "r²SCAN", "program": "dft", "energy_above_hull_meV_per_atom": 0, "magnetic_order": "none"}, "run_times": {"this_property": ["r²SCAN single point with band energies, 5 runs (22 atoms, 32 k-points): from 10 s (bands at 40 k-points) to 40 s (bands at 320 k-points) on 16 vCPUs (AMD EPYC), summing to 2.2 min.", "r²SCAN single point with band energies (22 atoms, 32 k-points, bands at 4 k-points): 19 s on 4 vCPUs (Intel Xeon).", "BoltzTraP2, band interpolation and Boltzmann transport (22 atoms, 7 bands, 380 irreducible k-points): 16 s on 4 vCPUs (AMD EPYC).", "Together these used 38 vCPU-minutes."]}}